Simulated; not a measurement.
{"property": "segregation of a dopant, solute or vacancy to a planar fault", "host": "AlN", "host_structure": "wurtzite", "fault": "I1 stacking fault on (0 0 0 1)", "guest": "Si on a site of Al, at a charge of +1", "series": ["Guests on sites of Al at the I1 stacking fault on (0 0 0 1) in wurtzite AlN"], "definition": "A segregation energy is that of the cell with the guest at a site, less that with it at the reference, 13.4 Å from the fault's middle. A negative one means that the fault binds the guest. The cell has a uniform background of opposite charge, and no free carriers. The record is for this charge alone, which needn't be the stable one. The fault is polar: in r²SCAN an electron's potential energy steps by −0.291 eV across it, as the height rises towards the cation face. So a positive guest lies 0.291 eV higher anywhere above the fault, until free carriers screen the step. Its energies are shifted to count from the crystal on the other side, with the repeated cell's own field taken out. Every method takes r²SCAN's step, so they agree more than they otherwise would.", "method": "r²SCAN, with plane waves and PAW, in a fixed periodic cell of 264 sites, in which the faults lie 27 Å apart and the guest 10.8 Å from its images. The learned potential PET-MAD, which knows no charge, relaxed 24 starts, with the guest or its neighbours pushed off each site. r²SCAN relaxed every atom, from each ideal site, shaken and without symmetry. The plane waves faded out smoothly about a cutoff of 510 eV, with Gaussian smearing of 0.01 eV, and energies are taken to zero width. The k-mesh was 2×2×1, shifted off Γ. The DFT code's search for lower electronic states ran on each final structure, and included magnetic ones. HSE06 and PBEsol repeated the main sites as single points on r²SCAN's structures, at 480 and 480 eV. The structures were scaled by 1.002 for PBEsol, which brings the pure host to that functional's own volume. There is no spin–orbit coupling, and no vibration or temperature. Neighbours are listed out to 2.30 Å, or to 1.22 times the nearest one's distance if that is more.", "known_errors": "No segregation energy has been checked against a measurement. Wider or longer cells moved ten guests' energies by 0.003 eV (3%) on average, and at most by 0.019. A search with about three times the starts, and harder shakes, changed one of 32 cases drawn at random by over 0.01 eV: an interstitial H, by 0.08. None of those guests had a lone pair.", "segregation_energy_on_the_site_nearest_the_fault's_middle_eV": {"r2SCAN": 0.066, "HSE06": 0.066, "PBEsol": 0.066}, "agreement": "The methods agree on the sign. They span 0, or 0% of their mean size.", "lowest_site_near_the_fault": {"height_ang": -3.45, "segregation_energy_eV": {"r2SCAN": 0.005, "HSE06": 0.004, "PBEsol": 0.009}}, "sites": [{"height_ang": -0.96, "segregation_energy_eV": {"r2SCAN": 0.066, "HSE06": 0.066, "PBEsol": 0.066}, "r2SCAN": {"without_the_guest": {"stacking": "cubic", "neighbours_ang": "3 N at 1.889, 1 N at 1.911", "bader_charge_e": 2.5}, "neighbours_ang": "3 N at 1.777, 1 N at 1.788", "move_off_the_site_ang": 0.0, "bader_charge_e": 3.14, "gap_on_a_mesh_that_misses_the_band_edges_eV": 4.87}}, {"height_ang": 1.55, "segregation_energy_eV": {"r2SCAN": 0.219, "HSE06": 0.22, "PBEsol": 0.22}, "r2SCAN": {"without_the_guest": {"stacking": "hexagonal", "neighbours_ang": "3 N at 1.893, 1 N at 1.898", "bader_charge_e": 2.5}, "neighbours_ang": "4 N at 1.780", "move_off_the_site_ang": 0.01, "bader_charge_e": 3.14, "gap_on_a_mesh_that_misses_the_band_edges_eV": 4.82}}, {"height_ang": -3.45, "segregation_energy_eV": {"r2SCAN": 0.005, "HSE06": 0.004, "PBEsol": 0.009}, "r2SCAN": {"without_the_guest": {"stacking": "hexagonal", "neighbours_ang": "3 N at 1.889, 1 N at 1.899", "bader_charge_e": 2.5}, "neighbours_ang": "4 N at 1.778", "move_off_the_site_ang": 0.0, "bader_charge_e": 3.15, "gap_on_a_mesh_that_misses_the_band_edges_eV": 5.06}}, {"height_ang": 4.04, "segregation_energy_eV": {"r2SCAN": 0.295}, "r2SCAN": {"without_the_guest": {"stacking": "hexagonal", "neighbours_ang": "3 N at 1.889, 1 N at 1.898", "bader_charge_e": 2.5}, "neighbours_ang": "4 N at 1.777", "move_off_the_site_ang": 0.0, "bader_charge_e": 3.15, "gap_on_a_mesh_that_misses_the_band_edges_eV": 4.95}}, {"height_ang": 11.52, "segregation_energy_eV": {"r2SCAN": 0.291}, "r2SCAN": {"without_the_guest": {"stacking": "hexagonal", "neighbours_ang": "3 N at 1.889, 1 N at 1.898", "bader_charge_e": 2.5}, "neighbours_ang": "4 N at 1.777", "move_off_the_site_ang": 0.0, "bader_charge_e": 3.15, "gap_on_a_mesh_that_misses_the_band_edges_eV": 5.15}}, {"height_ang": -13.41, "role": "the reference", "stands_at_eV": 0.0, "r2SCAN": {"without_the_guest": {"stacking": "hexagonal", "neighbours_ang": "3 N at 1.889, 1 N at 1.898", "bader_charge_e": 2.5}, "neighbours_ang": "4 N at 1.777", "move_off_the_site_ang": 0.0, "bader_charge_e": 3.15, "gap_on_a_mesh_that_misses_the_band_edges_eV": 5.21}}], "clean_fault_r2SCAN": {"energy_mJ_per_m2": 105, "expansion_along_the_normal_ang": 0.036, "volume_for_each_site_ang3": 10.42}, "perfect_crystal_r2SCAN": {"space_group": "P6_3mc (186)", "unstrained_cell_to_which_the_indices_refer": {"a_ang": 3.107, "b_ang": 3.107, "c_ang": 4.979, "alpha": 90.0, "beta": 90.0, "gamma": 120.0}, "bulk_modulus_at_fixed_shape_and_sites_GPa": 211, "unstrained_gap_eV": 4.91}, "structures_r2SCAN": {"about": "The atoms are those nearest the guest, in Å from it, with z along the fault's normal.", "cell_ang": [[9.321, -5.382, 0.0], [0.0, 10.763, 0.0], [-1.554, 0.897, 27.42]], "at_a_height_of_-0.96_ang": ["Si 0.000 0.000 0.000", "N 0.000 1.683 -0.569", "N -1.457 -0.841 -0.569", "N 1.457 -0.842 -0.569", "N 0.000 0.000 1.788", "Al 0.000 1.778 -2.522", "Al 1.540 -0.889 -2.522", "Al -1.540 -0.889 -2.522", "Al -1.567 0.905 2.502", "Al 1.567 0.905 2.502", "Al 0.000 -1.810 2.502", "N 0.000 0.000 -3.104", "Al 1.568 2.683 0.001", "Al 3.108 0.016 0.001", "Al -1.540 -2.700 0.001", "Al 1.540 -2.700 0.001", "Al -3.108 0.016 0.001", "Al -1.568 2.683 0.001"], "at_the_reference": ["Si 0.000 0.000 0.000", "N 1.458 0.842 -0.570", "N 0.000 -1.683 -0.571", "N -1.458 0.842 -0.571", "N 0.000 0.000 1.778", "Al 1.567 0.905 2.479", "Al 0.000 -1.810 2.479", "Al -1.567 0.905 2.479", "Al 1.540 0.889 -2.523", "Al 0.000 -1.779 -2.523", "Al -1.540 0.889 -2.523", "N 0.000 0.000 -3.105", "Al 1.538 2.701 -0.001", "Al 3.108 -0.019 -0.001", "Al -1.570 -2.682 -0.001", "Al 1.570 -2.682 -0.001", "Al -3.108 -0.019 -0.001", "Al -1.538 2.701 -0.001"]}, "run_times": ["r²SCAN relaxation of the perfect crystal, in the DFT code (4 atoms): 10 s on 8 vCPUs (AMD EPYC).", "r²SCAN relaxation of a fault, with single points of it and of the perfect crystal, in the DFT code, 2 runs (22 to 38 atoms): 43 to 101 s each on 16 vCPUs (AMD EPYC).", "a search of a guest's sites and forms on the learned potential PET-MAD (264 atoms): 130 s on 16 vCPUs (Intel Xeon).", "r²SCAN runs of the wide cell without a guest, in the DFT code, 2 runs (264 atoms): 28 to 72 s each on 16 vCPUs (AMD EPYC, Intel Xeon).", "r²SCAN relaxation and single point of a guest at one site, in the DFT code, 6 runs (264 atoms): 220 to 920 s each on 16 vCPUs (AMD EPYC, Intel Xeon).", "HSE06 single points on r²SCAN's structures, in the DFT code (264 atoms): 60 s on one H100.", "PBEsol search for the perfect crystal's volume, in the DFT code (4 atoms): 4 s on 8 vCPUs (AMD EPYC).", "PBEsol single points on r²SCAN's structures, in the DFT code, 4 runs (264 atoms): 92 to 198 s each on 16 vCPUs (AMD EPYC, Intel Xeon)."]}